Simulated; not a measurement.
{"series": "Adsorption of the hydrides of C, N, O and F on amorphous InGaZnO₄ with 6.9 OH per nm²", "what_changes": "the element", "about": "These values are gathered from the members' own records, and the series may have further members that aren't given here. A pair of members is compared in the methods that have both. The methods disagree on it if two put it in opposite orders, each by more than any stated margin, and it's otherwise too close to tell if one is within that margin. Signs are counted likewise. A percentage is null where the mean size is within the margin. Agreement between methods doesn't show that they're right.", "quantities": [{"quantity": "adsorption energy, in eV", "methods_and_checks": ["Plane-wave PAW DFT, with one adsorbate in a periodic slab's cell. A learned potential proposed the poses, r²SCAN+rVV10 relaxed the best, and the other functionals took its lowest structure, which they relaxed again on metals and left as it was elsewhere, so another form may be lower in them. Each value is for the lowest structure found in which the adsorbate stays whole, counted from the clean slab and the free adsorbate, and is negative for binding. A member that reacted in every start, or in effect in its lowest structure, is missing. Reactions weren't searched for and no barrier was calculated, so a member with no remark on a lower product may be only metastable too. Members can also differ in their cell, as each one's coverage shows, and unlike surfaces in their slab's thickness and in how fully they're ended."], "members": [{"member": "CH4", "note": "0.9 per nm²; no bond to the surface, reaching below the outermost atoms; counted from a metastable form of the clean slab; its class is unchecked against measurements", "r²SCAN+rVV10": -0.27, "rev-vdW-DF2": -0.23, "RPBE-D3": -0.34, "HSE06-D3": -0.28, "ωB97M-V": -0.28}, {"member": "NH3", "note": "0.9 per nm²; N bonded to the surface's Ga at 2.12 Å, hydrogen-bonded; counted from a metastable form of the clean slab; its class is unchecked against measurements", "r²SCAN+rVV10": -1.03, "rev-vdW-DF2": -0.9, "RPBE-D3": -0.79, "HSE06-D3": -0.95, "ωB97M-V": -0.98}, {"member": "H2O", "note": "0.9 per nm²; O bonded to the surface's Ga at 2.19 Å, hydrogen-bonded, reaching below the outermost atoms; counted from a metastable form of the clean slab; its class is unchecked against measurements", "r²SCAN+rVV10": -1.09, "rev-vdW-DF2": -0.89, "RPBE-D3": -0.73, "HSE06-D3": -0.95, "ωB97M-V": -0.98}, {"member": "HF", "note": "0.9 per nm²; hydrogen-bonded, with 1 Zn–O bond of the slab opened; counted from a metastable form of the clean slab; the search also met a lower product of a reaction, at -1.66 eV in r²SCAN+rVV10; its class is unchecked against measurements", "r²SCAN+rVV10": -0.97, "rev-vdW-DF2": -0.93, "RPBE-D3": -0.84, "HSE06-D3": -0.94, "ωB97M-V": -0.83}], "agreement": {"margin": 0.05, "all methods": {"on_each_member's_sign": {"agree": 4, "disagree": 0}, "on_each_pair's_order": {"agree": 3, "disagree": 2, "too_close_to_tell": 1}}, "rev-vdW-DF2 against r²SCAN+rVV10": {"on_each_member's_sign": {"agree": 4, "disagree": 0}, "on_each_pair's_order": {"agree": 3, "disagree": 0, "too_close_to_tell": 3}, "mean_difference": 0.103, "mean_absolute_difference_as_percent_of_the_mean_size": 12.2, "mean_absolute_difference_in_changes_between_members_as_percent_of_their_mean_size": 22.6}, "RPBE-D3 against r²SCAN+rVV10": {"on_each_member's_sign": {"agree": 4, "disagree": 0}, "on_each_pair's_order": {"agree": 3, "disagree": 2, "too_close_to_tell": 1}, "mean_difference": 0.165, "mean_absolute_difference_as_percent_of_the_mean_size": 23.8, "mean_absolute_difference_in_changes_between_members_as_percent_of_their_mean_size": 55.6}, "HSE06-D3 against r²SCAN+rVV10": {"on_each_member's_sign": {"agree": 4, "disagree": 0}, "on_each_pair's_order": {"agree": 3, "disagree": 0, "too_close_to_tell": 3}, "mean_difference": 0.06, "mean_absolute_difference_as_percent_of_the_mean_size": 7.7, "mean_absolute_difference_in_changes_between_members_as_percent_of_their_mean_size": 19.8}, "ωB97M-V against r²SCAN+rVV10": {"on_each_member's_sign": {"agree": 4, "disagree": 0}, "on_each_pair's_order": {"agree": 5, "disagree": 0, "too_close_to_tell": 1}, "mean_difference": 0.0725, "mean_absolute_difference_as_percent_of_the_mean_size": 9.2, "mean_absolute_difference_in_changes_between_members_as_percent_of_their_mean_size": 20.2}}}]}